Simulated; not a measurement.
{"formula": "PbHg3F8", "space_group": "Pm-3m", "property": "Bader charges", "method": {"name": "r²SCAN, with Bader's analysis of the density", "program": "our DFT code", "known_error": "In our tests on over 100 crystals, our DFT code's and VASP's mean charges of an element differed by 0.01 e in the median, and by about 0.3 e at most, in perchlorates, where our DFT code's match a calculation with all the electrons."}, "notes": ["A Bader charge is not an oxidation state: in a salt it's usually smaller, and in an alloy it also counts how the atoms share the space.", "Our own script averages the atoms' charges, and gives any maximum of the density on a bond between two like atoms of a non-metal or metalloid to those atoms.", "The values leave out spin–orbit coupling.", "The remaining notes are on the crystal's structure and ground state.", "Without spin–orbit coupling, the gap in r²SCAN of a halide of Tl or Pb is typically about 10% too narrow."], "values": {"mean_charges_e": {"Pb": 1.65, "Hg": 1.36, "F": -0.72}, "mean_basin_volumes_Å3": {"Pb": 19.6, "Hg": 17.6, "F": 13.2}}, "structure": {"cell": {"a": 5.631}, "sites": [["Pb", "1a", 0, 0, 0], ["Hg", "3c", 0, 0.5, 0.5], ["F", "8g", 0.2556, 0.2556, 0.2556]], "relaxed_in": "r²SCAN", "starting_structure": "a guess, made by putting other elements into another crystal's structure, and relaxing or resizing it with learned potentials"}, "ground_state": {"method": "r²SCAN", "program": "our DFT code", "energy_above_hull_meV_per_atom": 1, "magnetic_order": "none"}, "run_times": {"this_property": ["Our DFT code, r²SCAN single point with Bader charges (12 atoms, 256 k-points): 10 s on 4 vCPUs (Intel Xeon)."]}}